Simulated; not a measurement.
{"material": "P6₃mc CuI(11-20) on C2/c ZnSiO₃(110)", "family": "junctions of semiconductors and insulators", "design": {"substrate": "ZnSiO3", "film": "CuI P6_3mc", "fit": 1}, "method": "One abrupt interface between two stoichiometric slabs in vacuum, at 0 K, with the film strained to the substrate. Indices are on the axes of each space group's standard setting. Each crystal was relaxed beforehand in r²SCAN+rVV10 in VASP. The learned potential PET-MAD ranked its faces and endings, and with D3 chose the arrangement, and but for magnetic metals and some other magnets set the film's thinning and inner displacements and each slab's far face, which DFT holds as they are. r²SCAN+rVV10 in our DFT code (PAW, 480 eV, dipole correction) relaxed up to 6 Å on each side of the interface, and the same atoms of each slab alone, for up to three pairs of endings. The values are those of the pair with the highest work of separation less the cost of its two cuts, which is the potential's less what the bare slabs gain in DFT. Band edges are those of the unstrained bulk crystals in HSE06, plus any spin–orbit shift from r²SCAN in VASP, lined up by the atoms' potentials in each slab's middle, and followed to the interface along any field there.", "check_against_measurements": {"summary": "The valence offsets were compared with published measurements on 103 pairs, whatever face was measured, and the conduction offsets on 40, many of them derived from measured gaps. They were 0.91 and 0.93 eV off (root mean square). Half of the valence offsets were within 0.38 eV, but 19 missed by over 1 eV, and the worst by 3.9 eV. Sorted afterwards, those with a face that is said to be made neutral by a partly filled plane, or with a warning of a field, did no better than predicting no change, and those with a gap of over 6 eV were about 1.2 eV off. The work and the dipole are unchecked. About a fifth of the library was added after this comparison: most of its magnets, ordered alloys and semimetals, every crystal of over 24 atoms, and those with Pr, Nd or a noble gas.", "properties": {"valence offset": {"bar": "missed, with a mean error in a change of 0.92 eV, against a bar of 0.35 and 1.76 for predicting no change", "least_change_taken_as_resolved": "0.95 eV"}, "conduction offset": {"bar": "missed, with a mean error in a change of 0.70 eV, against a bar of 0.35 and 1.42 for predicting no change", "least_change_taken_as_resolved": "0.95 eV"}}}, "warnings": ["Nothing tests how far the two crystals would react in time, or whether this interface could be grown. Other faces, endings or oxygen contents can give very different values."], "caution": "Some of these results are doubtful; see the notes after them.", "substrate": {"formula": "ZnSiO3", "space_group": "C2/c", "lattice_lengths_A": [9.714, 9.108, 5.284], "face": "(110)", "cells_in_the_ending": 1, "outer_planes_before_relaxing": "O, ZnO at 0.5 Å, ZnSiO at 1.2 Å, O at 1.9 Å", "on_the_relaxed_bare_face": "each element's outermost atom lies at a depth of 0.0 Å for O, 0.6 Å for Zn and 1.0 Å for Si", "hse06_gap_eV": 5.55, "r2scan_rvv10_gap_without_spin_orbit_coupling_eV": 4.15, "spin_orbit_coupling_included": true, "bare_ionisation_energy_eV": 9.29, "bare_electron_affinity_eV": 3.74}, "film": {"formula": "CuI", "space_group": "P6_3mc", "lattice_lengths_A": [4.216, 4.216, 6.964], "face": "(11-20)", "cells_in_the_ending": 1, "outer_planes_before_relaxing": "Cu₂I₂, Cu₂I₂ at 2.1 Å", "on_the_relaxed_bare_face": "each element's outermost atom lies at a depth of 0.0 Å for I and 1.2 Å for Cu", "note": "The lattice lengths are the unstrained crystal's, and the bare levels the strained film's.", "hse06_gap_eV": 2.59, "r2scan_rvv10_gap_without_spin_orbit_coupling_eV": 1.72, "spin_orbit_coupling_included": true, "bare_ionisation_energy_eV": 5.42, "bare_electron_affinity_eV": 2.83}, "fit": "2 cells of CuI(11-20) on 3 of ZnSiO₃(110), with [1-100] along [1-12], in 101.9 Å² and 252 atoms; the film is strained by +1.3% and −1.1% in the plane and +0.0% along its normal", "values": {"valence_offset_eV": 3.34, "conduction_offset_eV": 0.38, "work_of_separation_J_per_m2": 0.5, "shortest_distance_across_A": 1.97, "interface_dipole_eV": -0.53, "alignment": "staggered (type II), with the lower conduction edge in ZnSiO₃ and the higher valence edge in CuI"}, "standard_errors": {}, "definitions": {"valence_offset_eV": "The film's valence edge less the substrate's.", "conduction_offset_eV": "The film's conduction edge less the substrate's.", "work_of_separation_J_per_m2": "The energy to part the interface into two relaxed slabs, with the film still strained.", "shortest_distance_across_A": "The shortest distance between an atom of the substrate and one of the film.", "interface_dipole_eV": "How far joining raises the film's levels against the substrate's, from where a common vacuum level puts them."}, "search": ["the learned potential PET-MAD, with D3's dispersion, relaxed 32 placings, and has a work of separation of 0.51 J/m² for this one", "ZnSiO₃ ends, before relaxing and in one cell of its face, in O, ZnO at 0.5 Å, ZnSiO at 1.2 Å, O at 1.9 Å", "CuI ends, before relaxing and in one cell of its face, in Cu₂I₂, Cu₂I₂ at 2.1 Å"], "other_endings": [], "bonding": "shortest distance across 1.97 Å (Cu–O, the film's atom first); contacts within 1.17 times their covalent radii and 0.7 Å of both atoms' shortest: Cu–O 3.9 per nm² at 1.97–2.07 Å, Cu–Zn 2.0 per nm² at 2.51 Å, I–Zn 2.9 per nm² at 2.86–3.02 Å", "structure": {"cell_A": [[3.541, 6.426, 0.0], [-12.31, 6.426, 0.0], [0.0, 0.0, 51.2]], "symbols": "O Zn O O Si Zn O O O Si Si O O O Zn Si O O Zn O O Zn O O Si Zn O O O Si Si O O O Zn Si O O Zn O O Zn O O Si Zn O O O Si Si O O O Zn Si O O Zn O O Zn O O Si Zn O O O Si Si O O O Zn Si O O Zn O O Zn O O Si Zn O O O Si Si O O O Zn Si O O Zn O O Zn O O Si Zn O O O Si Si O O O Zn Si O O Zn O O Zn O O Si Zn O O O Si Si O O O Zn Si O O Zn O O Zn O O Si Zn O O O Si Si O O O Zn Si O O Zn O O Zn O O Si Zn O O O Si Si O O O Zn Si O O Zn O Cu Cu I I Cu Cu I I Cu Cu I I Cu Cu I I Cu Cu I I Cu Cu I I Cu Cu I I Cu Cu I I Cu Cu I I Cu Cu I I Cu Cu I I Cu Cu I I Cu Cu I I Cu Cu I I Cu Cu I I Cu Cu I I Cu Cu I I Cu Cu I I", "substrate_atoms": 180, "positions_from_the_learned_potential_A": [[-6.69, 11.69, 6.88], [-5.6, 6.94, 7.53], [-6.61, 8.87, 7.39], [-7.29, 6.35, 8.31], [-6.6, 10.44, 7.86], [-2.74, 8.15, 8.56], [-5.31, 10.61, 8.88], [-4.49, 7.51, 9.09], [-7.97, 10.4, 8.86], [-7.48, 5.01, 9.17], [-4.94, 7.82, 10.61], [-6.47, 8.44, 10.59], [-7.59, 5.38, 10.74], [-3.81, 8.9, 11.13], [-9.19, 4.83, 11.58], [-7.58, 8.87, 11.74], [-4.92, 6.61, 11.69], [-7.21, 10.35, 12.24], [-8.29, 12.12, 12.45], [-2.24, 7.7, 12.87], [-8.22, 5.03, 13.37], [-3.91, 7.04, 13.79], [-4.99, 8.81, 14.0], [-10.86, 6.12, 14.46], [-4.68, 10.3, 14.53], [-6.55, 7.89, 14.64], [-6.75, 3.9, 15.24], [-2.83, 7.26, 15.56], [-5.86, 10.69, 15.6], [-7.32, 11.4, 15.62], [-3.14, 7.79, 17.05], [-4.6, 8.5, 17.07], [-7.63, 11.94, 17.11], [-7.24, 8.87, 17.43], [-7.45, 4.87, 18.03], [-5.78, 8.89, 18.14], [-3.14, 6.64, 18.21], [-5.47, 10.38, 18.67], [-10.09, 5.73, 18.88], [-5.78, 7.73, 19.3], [-8.22, 11.49, 19.8], [-2.16, 7.07, 20.21], [-3.28, 8.84, 20.41], [-9.03, 6.19, 21.05], [-6.44, 3.89, 20.93], [-4.81, 7.94, 21.06], [-6.68, 10.38, 21.66], [-6.36, 7.44, 21.99], [-7.53, 4.3, 22.13], [-9.04, 4.99, 22.13], [-6.58, 7.75, 23.55], [-2.66, 8.59, 23.76], [-9.4, 5.32, 23.69], [-5.28, 8.52, 24.15], [-7.54, 11.26, 24.38], [-3.85, 8.55, 24.94], [-6.88, 6.38, 24.34], [-3.65, 10.06, 25.54], [-8.54, 6.19, 25.31], [-3.65, 7.29, 25.91], [0.34, 5.27, 6.88], [-10.88, 6.94, 7.53], [0.41, 2.44, 7.39], [3.28, 6.35, 8.31], [0.43, 4.02, 7.86], [-8.02, 8.15, 8.56], [1.71, 4.19, 8.88], [-9.78, 7.51, 9.09], [-0.94, 3.98, 8.86], [-9.23, 11.44, 9.17], [-10.22, 7.82, 10.61], [0.55, 2.02, 10.59], [-9.34, 11.81, 10.74], [-9.09, 8.9, 11.13], [1.37, 4.83, 11.58], [-0.55, 2.44, 11.74], [-10.2, 6.61, 11.69], [-0.18, 3.92, 12.24], [-1.27, 5.7, 12.45], [-7.53, 7.7, 12.87], [2.35, 5.03, 13.37], [-9.19, 7.04, 13.79], [-10.27, 8.81, 14.0], [-0.29, 6.12, 14.46], [-9.96, 10.3, 14.53], [0.48, 1.47, 14.64], [-8.5, 10.32, 15.24], [-8.11, 7.26, 15.56], [1.17, 4.26, 15.6], [-0.3, 4.98, 15.62], [-8.42, 7.79, 17.05], [-9.89, 8.5, 17.07], [-0.61, 5.51, 17.11], [-0.22, 2.44, 17.43], [-9.19, 11.3, 18.03], [1.25, 2.46, 18.14], [-8.42, 6.64, 18.21], [1.56, 3.95, 18.67], [0.48, 5.73, 18.88], [-11.07, 7.73, 19.3], [-1.19, 5.06, 19.8], [-7.45, 7.07, 20.21], [-8.49, 8.86, 20.46], [1.47, 6.18, 20.95], [-8.16, 10.35, 20.96], [-10.07, 7.96, 21.04], [0.31, 3.92, 21.62], [-11.63, 7.34, 21.91], [-9.32, 10.76, 22.06], [1.49, 4.98, 22.04], [0.48, 1.4, 23.44], [-7.87, 8.77, 23.76], [1.09, 5.37, 23.56], [-10.56, 8.8, 23.77], [-0.58, 4.64, 24.13], [-9.22, 9.0, 24.67], [-11.93, 6.59, 24.44], [-9.12, 10.54, 25.17], [2.21, 5.88, 25.11], [-9.19, 7.92, 25.84], [-4.95, 5.27, 6.88], [-0.32, 6.94, 7.53], [-1.33, 8.87, 7.39], [-2.0, 6.35, 8.31], [-4.85, 4.02, 7.86], [-0.99, 1.72, 8.56], [-3.57, 4.19, 8.88], [0.79, 7.51, 9.09], [-6.23, 3.98, 8.86], [-2.2, 5.01, 9.17], [0.34, 7.82, 10.61], [-1.19, 8.44, 10.59], [-2.31, 5.38, 10.74], [-2.07, 2.47, 11.13], [-3.91, 4.83, 11.58], [-2.3, 8.87, 11.74], [0.37, 6.61, 11.69], [-5.47, 3.92, 12.24], [-6.55, 5.7, 12.45], [-0.5, 1.28, 12.87], [-2.93, 5.03, 13.37], [1.38, 7.04, 13.79], [-3.25, 2.39, 14.0], [-5.57, 6.12, 14.46], [-2.94, 3.88, 14.53], [-1.27, 7.89, 14.64], [-1.47, 3.9, 15.24], [-1.08, 0.83, 15.56], [-4.11, 4.26, 15.6], [-5.58, 4.98, 15.62], [-1.39, 1.36, 17.05], [-2.86, 2.08, 17.07], [-5.89, 5.51, 17.11], [-1.96, 8.87, 17.43], [-2.16, 4.87, 18.03], [-4.03, 2.46, 18.14], [2.14, 6.64, 18.21], [-3.72, 3.95, 18.67], [-4.81, 5.73, 18.88], [-0.5, 7.73, 19.3], [-6.47, 5.06, 19.8], [-0.42, 0.64, 20.21], [-1.52, 2.42, 20.45], [-3.83, 6.16, 21.0], [-1.18, 3.91, 20.95], [0.45, 7.96, 21.06], [-4.94, 3.83, 21.55], [-1.13, 7.33, 21.92], [-2.31, 4.32, 22.09], [-3.84, 4.93, 22.06], [-1.32, 7.68, 23.47], [-0.9, 2.27, 23.6], [-4.34, 5.22, 23.59], [-3.56, 2.17, 23.83], [-6.11, 4.59, 24.19], [-2.18, 2.32, 24.66], [-1.45, 6.36, 24.36], [-2.05, 3.88, 25.13], [-3.1, 5.59, 25.09], [-2.03, 1.14, 25.75], [-1.67, 2.3, 43.08], [-10.37, 8.06, 43.03], [-10.05, 5.89, 44.32], [0.35, 3.2, 44.32], [-0.31, 4.49, 42.26], [-7.98, 12.18, 42.27], [-8.38, 9.38, 42.1], [1.85, 6.36, 42.1], [-1.88, 1.65, 40.23], [-9.94, 8.6, 40.25], [-10.31, 6.07, 39.99], [0.06, 3.32, 39.99], [-0.19, 4.9, 37.96], [-8.25, 11.86, 37.96], [-8.65, 9.29, 37.96], [1.76, 6.62, 37.96], [-1.96, 1.69, 35.85], [-10.02, 8.64, 35.85], [-10.42, 6.08, 35.85], [-0.01, 3.4, 35.85], [-0.19, 4.9, 33.74], [-8.25, 11.86, 33.74], [-8.65, 9.29, 33.74], [1.76, 6.62, 33.74], [-1.95, 1.69, 31.62], [-10.11, 8.59, 31.72], [-10.42, 6.02, 31.63], [-0.03, 3.44, 31.62], [-0.14, 4.91, 29.44], [-8.34, 11.71, 29.63], [-8.76, 9.16, 29.62], [1.82, 6.68, 29.49], [-1.92, 2.02, 27.62], [-10.09, 8.13, 27.61], [-10.45, 5.47, 27.42], [0.29, 3.42, 27.42], [-7.82, 5.51, 43.08], [-4.21, 4.84, 43.03], [-3.9, 2.68, 44.32], [-5.81, 6.42, 44.32], [-6.46, 7.71, 42.26], [-1.82, 8.97, 42.27], [-2.22, 6.17, 42.1], [-4.3, 9.57, 42.1], [-8.04, 4.86, 40.23], [-3.78, 5.39, 40.25], [-4.16, 2.85, 39.99], [-6.09, 6.53, 39.99], [-6.34, 8.12, 37.96], [-2.09, 8.64, 37.96], [-2.49, 6.08, 37.96], [-4.39, 9.83, 37.96], [-8.11, 4.9, 35.85], [-3.86, 5.43, 35.85], [-4.26, 2.87, 35.85], [-6.16, 6.62, 35.85], [-6.34, 8.12, 33.74], [-2.09, 8.64, 33.74], [-2.49, 6.08, 33.74], [-4.39, 9.83, 33.74], [-8.09, 4.85, 31.57], [-3.76, 5.47, 31.53], [-4.23, 2.92, 31.67], [-6.13, 6.54, 31.72], [-6.41, 8.11, 29.71], [-1.98, 8.79, 29.48], [-2.38, 6.22, 29.48], [-4.4, 9.71, 29.52], [-8.01, 4.51, 27.11], [-4.04, 5.96, 27.43], [-4.18, 3.3, 27.52], [-6.51, 6.62, 27.64]], "relaxed_positions_A": [[-6.69, 11.69, 6.88], [-5.6, 6.94, 7.53], [-6.61, 8.87, 7.39], [-7.29, 6.35, 8.31], [-6.6, 10.44, 7.86], [-2.74, 8.15, 8.56], [-5.31, 10.61, 8.88], [-4.49, 7.51, 9.09], [-7.97, 10.4, 8.86], [-7.48, 5.01, 9.17], [-4.94, 7.82, 10.61], [-6.47, 8.44, 10.59], [-7.59, 5.38, 10.74], [-3.81, 8.9, 11.13], [-9.19, 4.83, 11.58], [-7.58, 8.87, 11.74], [-4.92, 6.61, 11.69], [-7.21, 10.35, 12.24], [-8.29, 12.12, 12.45], [-2.24, 7.7, 12.87], [-8.22, 5.03, 13.37], [-3.91, 7.04, 13.79], [-4.99, 8.81, 14.0], [-10.86, 6.12, 14.46], [-4.68, 10.3, 14.53], [-6.55, 7.89, 14.64], [-6.75, 3.9, 15.24], [-2.83, 7.26, 15.56], [-5.86, 10.69, 15.6], [-7.32, 11.4, 15.62], [-3.14, 7.79, 17.05], [-4.6, 8.5, 17.07], [-7.63, 11.94, 17.11], [-7.24, 8.87, 17.43], [-7.45, 4.87, 18.03], [-5.78, 8.89, 18.14], [-3.14, 6.64, 18.21], [-5.47, 10.38, 18.67], [-10.09, 5.73, 18.88], [-5.78, 7.73, 19.3], [-8.22, 11.49, 19.8], [-2.16, 7.07, 20.21], [-3.28, 8.84, 20.38], [-9.04, 6.18, 21.02], [-6.47, 3.88, 20.93], [-4.8, 7.94, 21.07], [-6.7, 10.38, 21.67], [-6.35, 7.43, 21.96], [-7.57, 4.28, 22.1], [-9.07, 4.99, 22.14], [-6.64, 7.77, 23.51], [-2.79, 8.47, 23.63], [-9.39, 5.38, 23.68], [-5.39, 8.61, 24.14], [-7.44, 11.38, 24.6], [-3.91, 8.55, 24.86], [-6.88, 6.4, 24.33], [-3.62, 10.05, 25.46], [-8.48, 6.23, 25.38], [-3.74, 7.29, 25.84], [0.34, 5.27, 6.88], [-10.88, 6.94, 7.53], [0.41, 2.44, 7.39], [3.28, 6.35, 8.31], [0.43, 4.02, 7.86], [-8.02, 8.15, 8.56], [1.71, 4.19, 8.88], [-9.78, 7.51, 9.09], [-0.94, 3.98, 8.86], [-9.23, 11.44, 9.17], [-10.22, 7.82, 10.61], [0.55, 2.02, 10.59], [-9.34, 11.81, 10.74], [-9.09, 8.9, 11.13], [1.37, 4.83, 11.58], [-0.55, 2.44, 11.74], [-10.2, 6.61, 11.69], [-0.18, 3.92, 12.24], [-1.27, 5.7, 12.45], [-7.53, 7.7, 12.87], [2.35, 5.03, 13.37], [-9.19, 7.04, 13.79], [-10.27, 8.81, 14.0], [-0.29, 6.12, 14.46], [-9.96, 10.3, 14.53], [0.48, 1.47, 14.64], [-8.5, 10.32, 15.24], [-8.11, 7.26, 15.56], [1.17, 4.26, 15.6], [-0.3, 4.98, 15.62], [-8.42, 7.79, 17.05], [-9.89, 8.5, 17.07], [-0.61, 5.51, 17.11], [-0.22, 2.44, 17.43], [-9.19, 11.3, 18.03], [1.25, 2.46, 18.14], [-8.42, 6.64, 18.21], [1.56, 3.95, 18.67], [0.48, 5.73, 18.88], [-11.07, 7.73, 19.3], [-1.19, 5.06, 19.8], [-7.45, 7.07, 20.21], [-8.49, 8.86, 20.42], [1.46, 6.16, 20.92], [-8.17, 10.35, 20.97], [-10.05, 7.96, 21.04], [0.29, 3.9, 21.61], [-11.6, 7.33, 21.91], [-9.37, 10.73, 22.02], [1.46, 4.97, 22.03], [0.43, 1.41, 23.41], [-8.0, 8.69, 23.61], [1.09, 5.42, 23.54], [-10.69, 8.9, 23.78], [-0.45, 4.71, 24.4], [-9.28, 9.03, 24.6], [-11.91, 6.65, 24.48], [-9.1, 10.57, 25.09], [2.23, 5.91, 25.09], [-9.21, 7.96, 25.79], [-4.95, 5.27, 6.88], [-0.32, 6.94, 7.53], [-1.33, 8.87, 7.39], [-2.0, 6.35, 8.31], [-4.85, 4.02, 7.86], [-0.99, 1.72, 8.56], [-3.57, 4.19, 8.88], [0.79, 7.51, 9.09], [-6.23, 3.98, 8.86], [-2.2, 5.01, 9.17], [0.34, 7.82, 10.61], [-1.19, 8.44, 10.59], [-2.31, 5.38, 10.74], [-2.07, 2.47, 11.13], [-3.91, 4.83, 11.58], [-2.3, 8.87, 11.74], [0.37, 6.61, 11.69], [-5.47, 3.92, 12.24], [-6.55, 5.7, 12.45], [-0.5, 1.28, 12.87], [-2.93, 5.03, 13.37], [1.38, 7.04, 13.79], [-3.25, 2.39, 14.0], [-5.57, 6.12, 14.46], [-2.94, 3.88, 14.53], [-1.27, 7.89, 14.64], [-1.47, 3.9, 15.24], [-1.08, 0.83, 15.56], [-4.11, 4.26, 15.6], [-5.58, 4.98, 15.62], [-1.39, 1.36, 17.05], [-2.86, 2.08, 17.07], [-5.89, 5.51, 17.11], [-1.96, 8.87, 17.43], [-2.16, 4.87, 18.03], [-4.03, 2.46, 18.14], [2.14, 6.64, 18.21], [-3.72, 3.95, 18.67], [-4.81, 5.73, 18.88], [-0.5, 7.73, 19.3], [-6.47, 5.06, 19.8], [-0.42, 0.64, 20.21], [-1.52, 2.42, 20.41], [-3.85, 6.14, 20.96], [-1.2, 3.9, 20.94], [0.47, 7.94, 21.07], [-4.97, 3.82, 21.54], [-1.11, 7.29, 21.91], [-2.36, 4.28, 22.04], [-3.87, 4.92, 22.04], [-1.36, 7.67, 23.47], [-1.03, 2.13, 23.45], [-4.34, 5.26, 23.56], [-3.67, 2.24, 23.84], [-6.05, 4.66, 24.26], [-2.23, 2.31, 24.58], [-1.43, 6.39, 24.42], [-2.03, 3.86, 25.04], [-3.1, 5.58, 25.08], [-2.07, 1.15, 25.7], [-1.64, 2.33, 43.02], [-10.34, 8.09, 42.97], [-10.02, 5.92, 44.26], [0.38, 3.23, 44.26], [-0.28, 4.52, 42.2], [-7.95, 12.21, 42.21], [-8.35, 9.41, 42.04], [1.88, 6.38, 42.04], [-1.85, 1.67, 40.17], [-9.91, 8.63, 40.19], [-10.28, 6.09, 39.93], [0.09, 3.35, 39.93], [-0.16, 4.93, 37.9], [-8.21, 11.89, 37.9], [-8.62, 9.32, 37.9], [1.79, 6.64, 37.9], [-1.93, 1.72, 35.79], [-9.99, 8.67, 35.79], [-10.39, 6.11, 35.79], [0.02, 3.43, 35.79], [-0.16, 4.93, 33.68], [-8.21, 11.89, 33.68], [-8.62, 9.32, 33.68], [1.79, 6.64, 33.69], [-1.92, 1.72, 31.59], [-10.11, 8.62, 31.7], [-10.4, 6.05, 31.56], [-0.01, 3.48, 31.54], [-0.12, 4.97, 29.4], [-8.39, 11.73, 29.64], [-8.77, 9.19, 29.57], [1.82, 6.75, 29.4], [-1.91, 2.07, 27.55], [-10.06, 8.33, 27.54], [-10.41, 5.43, 27.36], [0.28, 3.54, 27.27], [-7.79, 5.54, 43.02], [-4.18, 4.87, 42.97], [-3.87, 2.71, 44.26], [-5.78, 6.44, 44.26], [-6.43, 7.73, 42.2], [-1.79, 9.0, 42.21], [-2.19, 6.19, 42.04], [-4.27, 9.6, 42.04], [-8.01, 4.89, 40.17], [-3.75, 5.42, 40.19], [-4.13, 2.88, 39.93], [-6.06, 6.56, 39.93], [-6.31, 8.15, 37.9], [-2.06, 8.67, 37.9], [-2.46, 6.11, 37.9], [-4.36, 9.86, 37.9], [-8.08, 4.93, 35.79], [-3.83, 5.46, 35.79], [-4.23, 2.89, 35.79], [-6.13, 6.64, 35.79], [-6.31, 8.15, 33.68], [-2.06, 8.67, 33.68], [-2.46, 6.11, 33.68], [-4.36, 9.86, 33.69], [-8.08, 4.87, 31.52], [-3.72, 5.51, 31.48], [-4.19, 2.95, 31.61], [-6.11, 6.55, 31.67], [-6.41, 8.17, 29.73], [-1.96, 8.81, 29.46], [-2.38, 6.25, 29.38], [-4.38, 9.73, 29.47], [-7.93, 4.49, 27.09], [-4.07, 5.93, 27.36], [-4.2, 3.32, 27.43], [-6.52, 6.65, 27.63]], "largest_force_eV_per_A": 0.062}, "notes_on_the_results": {"warnings": ["Alone, the slab of CuI has rearranged, moving an atom of Cu by 1.5 Å. Its bare levels are that slab's, and the work is measured against it."]}, "run_times": ["structure search with the learned potential PET-MAD and D3 (252 atoms): 1,026 s on 16 vCPUs (AMD EPYC).", "r²SCAN+rVV10 potentials and edges of a bulk crystal in our DFT code, 2 runs (4 to 20 atoms): 6 to 7 s each on 16 vCPUs (AMD EPYC).", "HSE06 band edges of a bulk crystal in our DFT code, 2 runs (4 to 20 atoms): 8 to 13 s each on 16 vCPUs (AMD EPYC).", "r²SCAN+rVV10 relaxation of a slab in our DFT code, 3 runs (72 to 252 atoms): 40 to 1,974 s each on 16 vCPUs (AMD EPYC, Intel Xeon).", "r²SCAN+rVV10 single point of a slab in our DFT code, 3 runs (72 to 252 atoms): 48 to 973 s each on 16 vCPUs (AMD EPYC, Intel Xeon)."]}